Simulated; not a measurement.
{"formula": "La2Rh5C3", "space_group": "P4/mbm", "property": "orbital make-up of the electronic states", "method": {"name": "r²SCAN, with Löwdin's projections of the states", "program": "our DFT code", "known_error": "In our tests on 61 crystals, our DFT code and VASP agreed within 0.05 eV on a centre and 1 point on a share nine times in ten, but another choice of orbitals often changes a share by 10 to 60% of itself, and typically moves a centre by 0.1 eV, or by 0.3 for an early metal's d and 0.7 for a metal's p."}, "notes": ["Our DFT code projects the states on free atoms' orbitals, made orthogonal by Löwdin's method, and our own script averages over energy, so counts and shares are approximate.", "A shell's centre is the mean energy of the middle 80% of its filled states, over all its element's atoms, and its marks are the means around their 10% and 90% points. Its count includes its share of the bonds, so a formally empty shell has one too.", "Energies are from the Fermi level, and states are counted down to −12 eV, or −17 for La 5d and C 2p. A shell may have gaps between its marks, so its centre is a mean and needn't be a level. Weight in a distant band can pull a mark far out, and the centre too.", "Densities of states are of both spins, and are converged to about 5%, except beside narrow peaks and in dips. Those at the Fermi level are averaged over about 0.1 eV, so beside a steep edge they take in its tail.", "The rest of the states lies in shells that aren't named, such as most elements' outer s, or in no orbital, as between the atoms. Most metals' empty p shells aren't projected on, so their neighbours' counts and shares take in part of that weight.", "The d shell of La is wide enough to take in part of the neighbours' states, so its weight in the filled states and at the Fermi level can be too high.", "The f shell of La is empty in the free atom, so its count is mixed in from other states, and its weight in the filled states and at the Fermi level depends much on the projection."], "values": {"filled_shells": {"La 5d": {"electrons_per_atom": 1.8, "centre_eV": -2.75, "lower_mark_eV": -5.9, "upper_mark_eV": -0.7}, "La 4f": {"electrons_per_atom": 0.2, "centre_eV": -1.88, "lower_mark_eV": -4.1, "upper_mark_eV": -0.5}, "Rh 4d": {"electrons_per_atom": 8.1, "centre_eV": -2.48, "lower_mark_eV": -5.1, "upper_mark_eV": -0.8}, "C 2p": {"electrons_per_atom": 3.1, "centre_eV": -5.21, "lower_mark_eV": -8.8, "upper_mark_eV": -1.6}}, "states_at_the_fermi_level_per_eV_per_atom": 0.59, "mean_states_per_eV_per_atom_in_ranges_from_the_fermi_level": {"−1.5 to 0 eV": 0.92, "−0.3 to 0 eV": 0.78, "0 to 0.3 eV": 0.38, "0 to 1.5 eV": 0.35}, "shares_at_the_fermi_level_percent": {"Rh 4d": 64, "La 5d": 13, "C 2p": 10, "La 4f": 2, "the rest": 12}, "states_at_the_fermi_level_per_eV_per_atom_of_its_element": {"La 5d": 0.37, "La 4f": 0.049, "Rh 4d": 0.76, "C 2p": 0.19}}, "structure": {"cell": {"a": 8.838, "c": 4.076}, "sites": [["La", "4g", 0.1625, 0.6625, 0], ["Rh", "2a", 0, 0, 0], ["Rh", "8j", 0.0757, 0.2158, 0.5], ["C", "2b", 0, 0, 0.5], ["C", "4h", 0.4465, 0.9465, 0.5]], "relaxed_in": "r²SCAN", "starting_structure": "a guess, made by putting other elements into another crystal's structure, and relaxing or resizing it with learned potentials"}, "ground_state": {"method": "r²SCAN", "program": "our DFT code", "energy_above_hull_meV_per_atom": 0, "magnetic_order": "none"}, "notes_on_the_results": {"notes": ["Within 1.5 eV of the Fermi level the density of states, per eV and atom and averaged over about 0.1 eV, is highest (1.75) at −1.30 eV. Within 1.5 eV of the Fermi level it is lowest (0.16) at +1.35 eV."]}, "run_times": {"this_property": ["Our DFT code, r²SCAN single point with density of states (20 atoms, 144 k-points, 1,024-point k-mesh for the density of states): 76 s on 16 vCPUs (Intel Xeon)."]}}